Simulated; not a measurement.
{"subject": "Segregation of Nb to the (11-21)[1-100] symmetric tilt boundary of Ru (hcp)", "series": ["Guests at the (11-21)[1-100] symmetric tilt boundary of Ru (hcp), in which the guest changes", "Nb at the grain boundaries of Ru (hcp), in which the boundary changes", "Nb at the (11-21)[1-100] symmetric tilt boundary of hcp metals, in which the host changes"], "method": "Plane-wave PAW r²SCAN, at a cutoff of 450 eV, with no spin–orbit coupling, zero-point energy or entropy. The periodic cell has 160 sites and one guest for every 0.84 nm² of the boundary, 9.4 Å from its images. Its size is fixed, and its second boundary, whose atoms are held, is 12.9 Å away. The learned potential PET-MAD proposed forms at the boundary from 21 starts. r²SCAN relaxed 6 of those forms, mostly the likeliest to be lowest. The perfect crystal, in a cell of 96 sites, was searched likewise. The starts had the guest both on sites and in holes, and an atom that it replaces goes to the perfect crystal. A guest beside a vacancy wasn't tried, and a large one may lie lower there. Relaxations ran to 0.015 eV/Å, looser than the program's default, on 5 k-points with a Gaussian smearing of 0.25 eV. Each energy is a single point on 29 k-points, at a smearing of 0.15 eV, with a search for lower electronic states, extrapolated to no smearing. In those the program solves a few k-points and interpolates to the rest, which isn't its default, and the search's trials take a coarser mesh. The other cells' meshes are about as dense. The other methods are such single points on r²SCAN's lowest structures, scaled to their own volume of Ru: PBEsol (360 eV, lengths × 0.9954) and RPBE (360 eV, lengths × 1.0116). Neighbours are an element's atoms up to 1.25 times as far as its nearest. A segregation energy is a form's energy less that of the guest's lowest form in the perfect crystal, so a negative one means that the boundary binds it. Whether the guest would dissolve or precipitate isn't tested.", "known_errors": "In our tests on 14 cases in metals, twice the area moved the lowest segregation energy by 0.04 eV on average (6% of the mean size, and at most 0.20 eV), and the change in the work of separation by 0.05 eV on average (5% of the mean size, and at most 0.39 eV). Harder searches on other potentials found a form over 0.05 eV lower, in the bulk or at the boundary, in none of 40 random cases, and on the faces in 1 of 40.", "lab_check": "This sort missed its lab check, of segregation energies in metals. Differences between guests' enthalpies in one metal were off by 0.43 eV, or 139% of their measured size. The median of three of our higher-energy boundaries stood for a polycrystal. Ours is the lowest site's energy at 0 K, while a measurement is made hot, and averages over many sites.", "clean_boundary": {"method": "r²SCAN", "crystal": "hcp", "disorientation_deg": 35.21, "energy_J_m2": 0.995, "excess_volume_A": 0.05, "work_of_separation_J_m2": 6.13, "roomiest_hole_radius_A": 1.89, "roomiest_hole_radius_in_the_bulk_A": 1.89, "repeat_in_coincidence_cells": 1, "found_by": "A search of 2,897 trials on interatomic potentials, ranked by the learned PET-MAD, varied the grains' slide, the boundary's number of atoms and its repeat, at the crystal's composition. r²SCAN relaxed the lowest candidates, and this is the lowest of those that ended soundly, or the simplest that ties with it."}, "in_the_perfect_crystal": [{"form": "in place of Ru", "r²SCAN": {"site_without_the_guest": {"neighbours": "12 Ru at a mean 2.67 Å", "Voronoi_volume_A3": 13.5}, "guest_to_neighbours_A": {"Ru": [2.67, 2.67, 2.67, 2.67, 2.68, 2.68, 2.74, 2.74, 2.74, 2.74, 2.74, 2.74]}, "guest_Voronoi_volume_A3": 14.0, "largest_move_of_the_host_A": 0.04, "guest_Bader_charge_e": 1.32}}], "at_the_boundary": [{"form": "in place of Ru, 1.3 Å from the plane (the roomiest site)", "such_places_per_nm2": 9.55, "r²SCAN": {"site_without_the_guest": {"neighbours": "12 Ru at a mean 2.70 Å", "Voronoi_volume_A3": 13.7}, "guest_to_neighbours_A": {"Ru": [2.58, 2.59, 2.61, 2.68, 2.68, 2.71, 2.71, 2.75, 2.78, 2.78, 2.93, 3.11]}, "guest_Voronoi_volume_A3": 14.3, "largest_move_of_the_host_A": 0.14, "guest_Bader_charge_e": 1.31, "segregation_energy_eV": -0.36}}, {"form": "in place of Ru, 0.7 Å from the plane", "such_places_per_nm2": 9.55, "r²SCAN": {"site_without_the_guest": {"neighbours": "12 Ru at a mean 2.71 Å", "Voronoi_volume_A3": 13.7}, "guest_to_neighbours_A": {"Ru": [2.55, 2.61, 2.62, 2.67, 2.69, 2.7, 2.72, 2.74, 2.75, 2.83, 2.98, 3.07]}, "guest_Voronoi_volume_A3": 14.3, "largest_move_of_the_host_A": 0.09, "guest_Bader_charge_e": 1.31, "segregation_energy_eV": -0.33}}, {"form": "in place of Ru, on the plane", "such_places_per_nm2": 4.77, "r²SCAN": {"site_without_the_guest": {"neighbours": "12 Ru at a mean 2.70 Å", "Voronoi_volume_A3": 13.7}, "guest_to_neighbours_A": {"Ru": [2.58, 2.58, 2.64, 2.64, 2.68, 2.68, 2.76, 2.76, 2.78, 2.78, 2.92, 2.92]}, "guest_Voronoi_volume_A3": 14.2, "largest_move_of_the_host_A": 0.07, "guest_Bader_charge_e": 1.29, "segregation_energy_eV": -0.24}}, {"form": "in place of Ru, 1.9 Å from the plane", "such_places_per_nm2": 9.55, "r²SCAN": {"site_without_the_guest": {"neighbours": "12 Ru at a mean 2.68 Å", "Voronoi_volume_A3": 13.6}, "guest_to_neighbours_A": {"Ru": [2.6, 2.65, 2.65, 2.67, 2.7, 2.7, 2.72, 2.74, 2.75, 2.77, 2.86, 2.86]}, "guest_Voronoi_volume_A3": 14.2, "largest_move_of_the_host_A": 0.17, "guest_Bader_charge_e": 1.3, "segregation_energy_eV": -0.22}}, {"form": "in place of Ru, 2.6 Å from the plane (the tightest site)", "such_places_per_nm2": 9.55, "r²SCAN": {"site_without_the_guest": {"neighbours": "12 Ru at a mean 2.67 Å", "Voronoi_volume_A3": 13.4}, "guest_to_neighbours_A": {"Ru": [2.66, 2.66, 2.67, 2.68, 2.68, 2.68, 2.7, 2.72, 2.75, 2.76, 2.77, 2.77]}, "guest_Voronoi_volume_A3": 14.0, "largest_move_of_the_host_A": 0.11, "guest_Bader_charge_e": 1.31, "segregation_energy_eV": -0.1}}, {"form": "in place of Ru, 3.2 Å from the plane", "such_places_per_nm2": 9.55, "r²SCAN": {"site_without_the_guest": {"neighbours": "12 Ru at a mean 2.67 Å", "Voronoi_volume_A3": 13.4}, "guest_to_neighbours_A": {"Ru": [2.64, 2.66, 2.67, 2.68, 2.69, 2.69, 2.69, 2.73, 2.75, 2.75, 2.76, 2.77]}, "guest_Voronoi_volume_A3": 14.0, "largest_move_of_the_host_A": 0.12, "guest_Bader_charge_e": 1.31, "segregation_energy_eV": -0.07}}], "lowest_form": {"segregation_energy_eV": {"r²SCAN": -0.36, "PBEsol": -0.36, "RPBE": -0.32}, "agreement": "The methods agree on the sign. In r²SCAN, PBEsol and RPBE the boundary binds the guest. They span 0.04 eV, or 11% of the largest."}, "cohesion": {"method": "The cell is parted at the weakest cut that was found for the clean boundary (others may be as weak) by 13 Å of vacuum, with a dipole correction, and relaxed. The change in the work of separation is the guest's energy on the faces less that in its lowest form at the boundary (Rice and Wang's measure), so a positive one strengthens it and a negative one embrittles it. This is ideal brittle parting, with no plasticity, and it matters only as far as the guest gathers there. r²SCAN relaxed 5 of the potential's forms on the faces.", "lab_check": "This sort passed its lab check, of the sign of a guest's effect on cohesion in metals. Most of those measurements are loose, and the size of the change is unchecked.", "doubts": ["Some of these results are doubtful; see the notes after them."], "with_the_guest_in_its_lowest_form_on_or_just_under_either_face": {"form": "in place of Ru, in the outermost plane of a face", "r²SCAN": {"site_without_the_guest": {"neighbours": "6 Ru at a mean 2.59 Å"}, "guest_to_neighbours_A": {"Ru": [2.53, 2.58, 2.59, 2.63, 2.71, 2.8]}, "largest_move_of_the_host_A": 0.05, "guest_Bader_charge_e": 1.03, "change_in_work_function_eV": -0.23, "segregation_energy_eV": -0.73}, "change_in_work_of_separation_eV_per_guest": {"r²SCAN": -0.37, "PBEsol": -0.48, "RPBE": -0.26}, "at_this_coverage": {"r²SCAN": {"J_m2": -0.07, "percent_of_the_clean_work": -1.2}}, "agreement": "The methods agree on the sign. In r²SCAN, PBEsol and RPBE it lowers the work of separation of the boundary. They span 0.22 eV, or 46% of the largest."}, "with_the_guest_left_where_that_cut_finds_it": {"form": "in place of Ru, 1.0 Å beneath the outermost plane of a face, though open to the vacuum", "r²SCAN": {"site_without_the_guest": {"neighbours": "10 Ru at a mean 2.66 Å", "Voronoi_volume_A3": 17.3}, "guest_to_neighbours_A": {"Ru": [2.58, 2.63, 2.65, 2.69, 2.71, 2.71, 2.72, 2.73, 2.86, 2.88]}, "largest_move_of_the_host_A": 0.14, "guest_Bader_charge_e": 1.24, "change_in_work_function_eV": 0.02, "segregation_energy_eV": -0.56}, "change_in_work_of_separation_eV_per_guest": {"r²SCAN": -0.2, "PBEsol": -0.29, "RPBE": -0.21}, "at_this_coverage": {"r²SCAN": {"J_m2": -0.04, "percent_of_the_clean_work": -0.6}}, "agreement": "The methods agree on the sign. In r²SCAN, PBEsol and RPBE it lowers the work of this parting, which isn't the easiest. They span 0.09 eV, or 31% of the largest."}, "notes_on_the_results": {"doubts": ["In r²SCAN, on the faces, the cell without the guest is magnetic, which may be an artefact."]}}, "structure": {"about": "The lowest form at the boundary, relaxed in r²SCAN, in Å, from the guest outwards. The boundary is normal to z.", "cell": [[9.367, 0.0, 0.0], [-4.684, 8.943, 0.0], [0.0, 0.0, 25.881]], "atoms": "Nb 0.00 0.00 0.00; Ru 2.21 0.30 1.30; Ru -1.46 -2.05 0.61; Ru -1.50 2.03 -0.66; Ru 0.85 1.62 -1.95; Ru -0.32 -0.05 2.66; Ru 0.86 -2.48 -0.66; Ru -2.33 -0.43 -1.32; Ru 0.05 -0.84 -2.62; Ru 0.99 2.52 0.62; Ru 2.40 -0.42 -1.34; Ru -2.58 0.30 1.36; Ru 1.17 -2.05 2.02; Ru -1.16 2.39 2.00; Ru -1.51 1.19 -3.23; Ru -1.50 -2.85 -1.96; Ru 3.21 1.99 -0.65; Ru 3.23 -2.03 0.57; Ru 1.18 1.98 3.24; Ru 0.02 4.04 -1.31; Ru -1.16 -2.49 3.25; Ru -0.14 -4.18 1.30; Ru 2.03 -0.44 3.91; Ru -3.79 2.44 0.58; Ru -3.55 -2.05 2.03; Ru -3.84 1.61 -1.95; Ru -4.66 -0.01 -0.04; Ru 0.84 0.78 -4.54; Ru -2.29 -1.25 -3.89; Ru 0.83 -3.28 -3.25; Ru 3.17 1.20 -3.25; Ru 3.17 -2.87 -1.95; Ru 2.40 -1.25 -3.89; Ru -2.65 -0.44 3.91; Ru -1.13 1.60 4.55; Ru -2.29 -4.45 -0.08; Ru -2.29 3.64 -2.61; Ru -2.33 4.46 -0.04; Ru 0.05 3.22 -3.89; Ru 2.40 3.65 -2.60; Ru 4.39 -0.02 2.65; Ru -3.48 2.00 3.26; Ru -0.34 -0.86 5.20; Ru 3.52 -2.48 3.26; Ru 0.05 -1.66 -5.19; Ru 4.73 -0.85 -2.59; Ru 1.22 -2.88 4.54; Ru 2.02 4.44 2.62; Ru -0.31 4.03 3.90; Ru -2.63 4.44 2.63; Ru 3.56 1.59 4.55; Ru -3.85 0.78 -4.54; Ru -1.51 0.37 -5.81; Ru -1.51 -3.69 -4.54; Ru 1.22 1.17 5.85; Ru 5.54 -2.47 -0.65; Ru 4.47 -4.17 1.34; Ru -2.30 2.81 -5.18; Ru -4.67 4.05 -1.32; Ru 2.39 2.81 -5.18; Ru 2.00 3.61 5.18; Ru 3.17 0.37 -5.81; Ru 3.18 -3.70 -4.54; Ru -5.88 2.43 2.01; Ru -1.12 -3.30 5.84; Ru 4.34 -0.86 5.20; Ru -4.63 3.22 -3.90; Ru -2.68 3.61 5.19; Ru -3.46 1.17 5.84; Ru 0.05 2.40 -6.46; Ru 2.01 -1.27 6.49; Ru -2.68 -1.27 6.49; Ru 0.83 -0.04 -7.11; Ru -2.30 -2.07 -6.46; Ru 0.83 -4.10 -5.82; Ru 5.51 -3.28 -3.24; Ru 2.39 -2.07 -6.46; Ru 4.73 -1.66 -5.18; Ru -0.33 3.20 6.49; Ru -1.12 0.76 7.14; Ru -5.00 4.04 3.91; Ru 3.57 -3.30 5.84; Ru -0.33 -1.67 7.77; Ru 5.90 -2.88 4.55; Ru 3.57 0.77 7.13; Ru -3.86 -0.04 -7.11; Ru 1.22 -3.71 7.13; Ru 0.05 -2.48 -7.76; Ru -4.64 2.40 -6.46; Ru -2.29 1.99 -7.76; Ru 2.39 1.99 -7.76; Ru 2.01 2.80 7.77; Ru 1.22 0.36 8.41; Ru -1.51 4.43 -7.11; Ru -1.51 -0.46 -8.40; Ru -2.67 2.80 7.77; Ru -5.02 3.20 6.49; Ru 3.17 -0.46 -8.40; Ru 5.52 -4.10 -5.82; Ru 4.35 -1.68 7.77; Ru -3.46 0.36 8.41; Ru 0.01 1.56 -9.04; Ru 0.83 4.01 -8.40; Ru -0.33 2.39 9.05; Ru -1.12 -4.11 8.41; Ru 4.73 -2.48 -7.76; Ru 2.01 -2.08 9.05; Ru -2.67 -2.08 9.05; Ru -1.11 -0.05 9.70; Ru -2.33 -2.91 -9.04; Ru 0.87 -0.86 -9.70; Ru 2.36 -2.91 -9.04; Ru 5.91 -3.71 7.13; Ru 3.57 -4.11 8.41; Ru -3.85 4.01 -8.40; Ru -4.67 1.56 -9.04; Ru 3.57 -0.05 9.70; Ru -6.20 4.43 -7.11; Ru -1.48 3.61 -9.70; Ru -3.82 -0.86 -9.70; Ru -5.02 2.39 9.05; Ru -2.32 1.16 -10.31; Ru 2.36 1.16 -10.31; Ru -0.33 -2.49 10.35; Ru 2.01 1.98 10.35; Ru 1.23 4.42 9.70; Ru 0.02 -3.31 -10.31; Ru -2.67 1.98 10.35; Ru 1.23 -0.47 10.99; Ru -1.45 -1.29 -10.92; Ru -3.45 4.42 9.70; Ru 0.89 3.18 -10.92; Ru 3.23 -1.29 -10.92; Ru 4.35 -2.49 10.35; Ru -3.46 -0.47 10.99; Ru -0.14 0.85 -11.64; Ru -0.30 1.56 11.63; Ru -1.12 4.00 10.99; Ru 4.70 -3.31 -10.31; Ru -3.79 3.18 -10.92; Ru -6.16 3.61 -9.70; Ru 2.04 -2.91 11.63; Ru -2.64 -2.91 11.63; Ru -1.15 -0.86 12.29; Ru 2.20 -3.62 -11.64; Ru -2.48 -3.62 -11.64; Ru 1.17 -1.29 -12.37; Ru -4.83 0.85 -11.64; Ru -4.98 1.56 11.63; Ru 3.53 -0.86 12.29; Ru -1.17 3.18 -12.37; Ru 1.19 3.61 12.29; Ru -3.52 -1.29 -12.37; Ru -5.80 4.00 10.99; Ru 2.04 1.16 12.90; Ru -2.64 1.16 12.90; Ru -3.49 3.61 12.29; Ru -0.30 -3.31 12.90; Ru 4.38 -3.31 12.90; Ru -5.86 3.18 -12.37"}, "run_times": ["relaxations with the learned potential PET-MAD, which propose the guest's sites, 3 runs (96 to 160 atoms): 135 to 287 s each on 16 vCPUs (AMD EPYC).", "r²SCAN relaxation, 4 runs (96 to 97 atoms): 79 to 517 s each on 8 vCPUs (AMD EPYC, Intel Xeon).", "r²SCAN single point, with a search for lower electronic states, in the DFT code, 2 runs (96 atoms): 659 to 1,856 s each on 8 vCPUs (AMD EPYC, Intel Xeon).", "PBEsol stresses of the perfect crystal, for its lattice, in the DFT code (2 atoms): 13 s on 16 vCPUs (AMD EPYC).", "PBEsol single point, with a search for lower electronic states, in the DFT code, 2 runs (96 atoms): 295 to 976 s each on 8 vCPUs (AMD EPYC, Intel Xeon).", "RPBE stresses of the perfect crystal, for its lattice, in the DFT code (2 atoms): 13 s on 16 vCPUs (AMD EPYC).", "RPBE single point, with a search for lower electronic states, in the DFT code, 2 runs (96 atoms): 255 to 671 s each on 8 vCPUs (AMD EPYC, Intel Xeon).", "r²SCAN relaxation, 3 runs (160 atoms): 11 to 89 s each on one H200.", "r²SCAN relaxation, 7 runs (160 atoms): 277 to 508 s each on 16 vCPUs (AMD EPYC, AMD EPYC 9755, Intel Xeon).", "r²SCAN single point, with a search for lower electronic states, in the DFT code, 3 runs (160 atoms): 60 to 249 s each on one H200.", "r²SCAN single point, with a search for lower electronic states, in the DFT code, 6 runs (160 atoms): 1,288 to 3,978 s each on 16 vCPUs (AMD EPYC, AMD EPYC 9755, Intel Xeon).", "PBEsol single point, with a search for lower electronic states, in the DFT code (160 atoms): 906 s on 16 vCPUs (Intel Xeon).", "PBEsol single point, with a search for lower electronic states, in the DFT code, 2 runs (160 atoms): 25 to 104 s each on one H200.", "RPBE single point, with a search for lower electronic states, in the DFT code (160 atoms): 650 s on 16 vCPUs (AMD EPYC).", "RPBE single point, with a search for lower electronic states, in the DFT code, 3 runs (160 atoms): 30 to 53 s each on one H100.", "r²SCAN relaxation, in which at least one calculation stopped for want of memory, 4 runs: 1,663 to 7,542 s each on 16 vCPUs (AMD EPYC, Intel Xeon).", "r²SCAN relaxation (160 atoms): 5,717 s on 32 vCPUs (Intel Xeon).", "r²SCAN relaxation, 7 runs (160 to 161 atoms): 44 to 167 s each on one H100.", "r²SCAN single point, with a search for lower electronic states, in the DFT code, 4 runs (160 atoms): 201 to 269 s each on one H100.", "PBEsol single point, with a search for lower electronic states, in the DFT code, 2 runs (160 atoms): 39 to 44 s each on one H100.", "RPBE single point, with a search for lower electronic states, in the DFT code (160 atoms): 42 s on one H200."]}